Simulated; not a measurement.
{"series": "Thermal ALD on NiSi(010) with SiCl4 and then H2", "what_changes": "the metal's precursor", "about": "These values are gathered from the members' own records, and the series may have further members that aren't given here. A pair of members is compared in the methods that have both. The methods disagree on it if two put it in opposite orders, each by more than any stated margin, and it's otherwise too close to tell if one is within that margin. Signs are counted likewise. A percentage is null where the mean size is within the margin. Agreement between methods doesn't show that they're right.", "quantities": [{"quantity": "the lowest temperature at which the precursor by itself goes on depositing its metal, or a carbide, nitride, oxide or phosphide of it, in K", "methods_and_checks": ["Our own mean-field simulations of thermal ALD on one face of the film, every 25 °C from 50 to 650 °C, with rate constants from plane-wave DFT: rev-vdW-DF2's structures and vibrations, and each functional's single points. Doses are 10 Pa of the precursor for 2 s and 100 Pa of each co-reactant for 10 s. optB88-vdW is close kin to rev-vdW-DF2, and RPBE has no dispersion, which can give a molecule a false barrier to landing. The model has only the film's own surface and buries free carbon only where a quantity says so, so it can miss the decomposition that ends a real window. It assumes that by-products never return, so that an uphill cycle can run, that a dose of Si or B limits itself, and that just one layer of a compound film can react in a cycle, and mixes freely. It also assumes that H and a co-reactant's own species don't crowd the precursor's, though in DFT's layers they do. Many windows rest on that, so a note gives rev-vdW-DF2's value with shared crowding where it differs. Each cycle has its own list of steps, whose choice can change a carbon-bearing precursor's growth hundreds of times, and decide whether there is any. A full layer can jam, since a step's products need their whole size in it, which can give a false lack of growth. Growth can be very sensitive to those sizes: making one residue 7% smaller cut one cycle's a hundredfold, and giving fragments that differ only in H their own sizes, in place of one, moved some onsets by over 200 K, in several functionals alike. Growth counts as the film's where it's near its composition, the precursor doesn't go on depositing with its residues, and no one foreign solid stays favoured, with over one atom a nm² of its foreign elements on the face, through all the doses (in unlimited growth, the precursor's) of the last cycle, or of most of the last ones where they swing. One usually is after some dose, so a real film may be impure. Growth doesn't count as self-limited where a longer dose of the precursor, or of a co-reactant with Al or Zn, was found to raise the deposit steeply, to several layers. All four functionals put every checked deposition from a halide, a carbonyl or RuO4 too far uphill, by about half of its enthalpy's mean size, so a lack of growth, or etching, may be false even where they agree. This model missed our pass mark against published processes (70% of each outcome right, and temperatures within 50 K, better than guessing their median and 75% in order). So did an earlier version, whose cases guided its changes. It ran at its own doses, on flat faces, and is fitted to no case, but wasn't built blind to any. Growth counted, self-limited or not, at any temperature that the paper tried, unless one foreign solid stayed favoured. The figures are rev-vdW-DF2's. Its new cases are too few for a pass. Of 6 processes that grew the metal, it grew it in 3, but all of those are just old cases with one more dose. In 6 that grew an oxide or a nitride, it grew no metal, but nothing else either. For 7 precursors, its temperatures of decomposition were a mean 219 K from the published ones (42% of the absolute temperature; +162 K with its sign), or 120 K (23%; +40 K) if their carbon can become graphite, against 85 K for guessing their median. Many of the published ones are only upper bounds, and one is disputed. On the old cases, which are no test of the changes, it grew the metal in 19 of the 24 that did (RPBE in 4, and rev-vdW-DF2 in 2 if every adsorbate crowds every other), and wrongly in 3 of the 11 that didn't. It was off by 78 K (16%; +58 K) in 18 lowest reported temperatures of growth, against 47 K for guessing, and by 267 K (50%; +255 K) in 8 of decomposition, or 126 K (24%; +37 K) with graphite, against 86 K. Temperatures outside 50 to 650 °C count as those ends, and without graphite 9 of the 15 precursors didn't decompose below 650 °C. Most of the processes that grew the metal burn the ligands of Ru, Rh or Ir, and none confirms the model's growth from a chloride, or of a silicide or an aluminide. The model also missed our pass mark on published processes for Co, Cu, Ni, Pt, W and four nitrides, with no silicide or aluminide among them. They were listed beforehand, but the model was then changed after runs on closely related cycles, and a few weren't calculated. In rev-vdW-DF2 it grew the metal in 13 of 15 that did (7 if every adsorbate crowds every other, and 4 in RPBE), though two of those were only a Cu precursor's own decomposition. The count stayed at 13 until more of nitrogen's steps were added, which made it 14, but that came after these results had been seen, so the gain is no test. It grew the metal in just 2 of 12 more that had been set aside as poorer tests. It grew a conducting nitride in 2 of 10 that did, and only from 450 °C. Of 28 that gave an oxide, another nitride or nothing, it wrongly grew the conductor in 11 (4 with that crowding), and nothing in 14. With O₂ or O₃ as the only co-reactant, all 12 processes of Co, Cu, Ni and W really gave oxides, but it gave the metal in 7. It was off by a mean 122 K (23% of the absolute temperature; +89 K with its sign) in 11 lowest reported temperatures of growth, most of all on the nitrides, against 79 K for guessing their median. In 11 temperatures of decomposition, many only bounds and none on Cu or Ni, it was off by 264 K (51%; +264 K), or 135 K (26%; +84 K) with graphite, against 66 K. Those figures count as 650 °C the 2 that didn't grow below that, and the 7 that didn't decompose (1 with graphite)."], "members": [{"member": "Ni(CH2CHCH2)2", "note": "Any metal from the precursor by itself grows at this compound face's rates, though it would soon cover the face, so such growth may be false. As the precursor lands, a ligand already lets go of much of its hold on the metal, so its binding includes that, and its first barriers aren't those of the whole molecule. Whether a search finds such a form is partly chance, and can make similar precursors' binding differ by over 2 eV. The precursor's carbon has no sink in the model's main runs, so any that stays shuts the face, and limits the growth by assumption. A lack of deposition by the precursor alone, or a window's upper end, is therefore no sign that it's stable. In the other limit, if its carbon can also become graphite with no barrier, which may be too easy, the precursor alone first goes on depositing at 150 °C in rev-vdW-DF2. Only bare C atoms and chains become graphite, so any other fragments can jam the face, and delay that by over 100 K. Near or below the simulated amounts of Ni*, DFT's layers rebuild the face or react, so their saturation is unsure, and a real face may go on reacting.", "rev-vdW-DF2": 448.0, "r²SCAN+rVV10": 498.0}, {"member": "Ni(CH2CHCH2)Cp", "note": "With shared crowding, 598 K. Any metal from the precursor by itself grows at this compound face's rates, though it would soon cover the face, so such growth may be false. As the precursor lands, a ligand already lets go of much of its hold on the metal, so its binding includes that, and its first barriers aren't those of the whole molecule. Whether a search finds such a form is partly chance, and can make similar precursors' binding differ by over 2 eV. The precursor's carbon has no sink in the model's main runs, so any that stays shuts the face, and limits the growth by assumption. A lack of deposition by the precursor alone, or a window's upper end, is therefore no sign that it's stable. In the other limit, if its carbon can also become graphite with no barrier, which may be too easy, the precursor alone first goes on depositing at 175 °C in rev-vdW-DF2. Only bare C atoms and chains become graphite, so any other fragments can jam the face, and delay that by over 100 K. Near or below the simulated amounts of Ni*, DFT's layers rebuild the face or react, so their saturation is unsure, and a real face may go on reacting.", "rev-vdW-DF2": 798.0, "r²SCAN+rVV10": 873.0, "optB88-vdW": 773.0, "RPBE": 548.0}, {"member": "Ni(CO)4", "note": "Perhaps lower in rev-vdW-DF2 and optB88-vdW. Any metal from the precursor by itself grows at this compound face's rates, though it would soon cover the face, so such growth may be false. The precursor's carbon has no sink in the model's main runs, so any that stays shuts the face, and limits the growth by assumption. A lack of deposition by the precursor alone, or a window's upper end, is therefore no sign that it's stable. In the other limit, if its carbon can also become graphite with no barrier, which may be too easy, the precursor alone first goes on depositing at 50 °C in rev-vdW-DF2. Only bare C atoms and chains become graphite, so any other fragments can jam the face, and delay that by over 100 K. Near or below the simulated amounts of Ni*, DFT's layers rebuild the face or react, so their saturation is unsure, and a real face may go on reacting.", "r²SCAN+rVV10": 348.0, "RPBE": 598.0}, {"member": "Ni(EtCp)2", "note": "No temperature can be given in r²SCAN+rVV10 and RPBE. With shared crowding, 448 K. Any metal from the precursor by itself grows at this compound face's rates, though it would soon cover the face, so such growth may be false. The precursor's carbon has no sink in the model's main runs, so any that stays shuts the face, and limits the growth by assumption. A lack of deposition by the precursor alone, or a window's upper end, is therefore no sign that it's stable. In the other limit, if its carbon can also become graphite with no barrier, which may be too easy, the precursor alone first goes on depositing at 400 °C in rev-vdW-DF2. Only bare C atoms and chains become graphite, so any other fragments can jam the face, and delay that by over 100 K.", "rev-vdW-DF2": 723.0}, {"member": "Ni(Me-amd)2", "note": "Any metal from the precursor by itself grows at this compound face's rates, though it would soon cover the face, so such growth may be false. As the precursor lands, a ligand already lets go of much of its hold on the metal, so its binding includes that, and its first barriers aren't those of the whole molecule. Whether a search finds such a form is partly chance, and can make similar precursors' binding differ by over 2 eV. The precursor's carbon has no sink in the model's main runs, so any that stays shuts the face, and limits the growth by assumption. A lack of deposition by the precursor alone, or a window's upper end, is therefore no sign that it's stable. In the other limit, if its carbon can also become graphite with no barrier, which may be too easy, the precursor alone first goes on depositing at 175 °C in rev-vdW-DF2. Only bare C atoms and chains become graphite, so any other fragments can jam the face, and delay that by over 100 K. Near or below the simulated amounts of Ni*, DFT's layers rebuild the face or react, so their saturation is unsure, and a real face may go on reacting.", "rev-vdW-DF2": 448.0, "optB88-vdW": 448.0, "RPBE": 423.0}, {"member": "Ni(PF3)4", "note": "None up to 923 K in rev-vdW-DF2, r²SCAN+rVV10, optB88-vdW and RPBE. "}, {"member": "Ni(acac)2", "note": "No temperature can be given in rev-vdW-DF2, r²SCAN+rVV10, optB88-vdW and RPBE. As the precursor lands, a ligand already lets go of much of its hold on the metal, so its binding includes that, and its first barriers aren't those of the whole molecule. Whether a search finds such a form is partly chance, and can make similar precursors' binding differ by over 2 eV. The precursor's carbon has no sink in the model's main runs, so any that stays shuts the face, and limits the growth by assumption. A lack of deposition by the precursor alone, or a window's upper end, is therefore no sign that it's stable. In the other limit, if its carbon can also become graphite with no barrier, which may be too easy, the precursor alone still stops up to 650 °C in rev-vdW-DF2. Other residues, or fragments that don't reach bare C, can still shut the face, so that is no sign of stability either. Near or below the simulated amounts of O*, DFT's layers rebuild the face or react, so their saturation is unsure, and a real face may go on reacting."}, {"member": "Ni(dmap)2", "note": "Any metal from the precursor by itself grows at this compound face's rates, though it would soon cover the face, so such growth may be false. As the precursor lands, a ligand already lets go of much of its hold on the metal, so its binding includes that, and its first barriers aren't those of the whole molecule. Whether a search finds such a form is partly chance, and can make similar precursors' binding differ by over 2 eV. The precursor's carbon has no sink in the model's main runs, so any that stays shuts the face, and limits the growth by assumption. A lack of deposition by the precursor alone, or a window's upper end, is therefore no sign that it's stable. In the other limit, if its carbon can also become graphite with no barrier, which may be too easy, the precursor alone first goes on depositing at 200 °C in rev-vdW-DF2. Only bare C atoms and chains become graphite, so any other fragments can jam the face, and delay that by over 100 K. Near or below the simulated amounts of Ni* and O*, DFT's layers rebuild the face or react, so their saturation is unsure, and a real face may go on reacting.", "r²SCAN+rVV10": 498.0, "RPBE": 498.0}, {"member": "Ni(iPr-amd)2", "note": "No temperature can be given in optB88-vdW and RPBE. With shared crowding, 623 K. Any metal from the precursor by itself grows at this compound face's rates, though it would soon cover the face, so such growth may be false. As the precursor lands, a ligand already lets go of much of its hold on the metal, so its binding includes that, and its first barriers aren't those of the whole molecule. Whether a search finds such a form is partly chance, and can make similar precursors' binding differ by over 2 eV. The precursor's carbon has no sink in the model's main runs, so any that stays shuts the face, and limits the growth by assumption. A lack of deposition by the precursor alone, or a window's upper end, is therefore no sign that it's stable. In the other limit, if its carbon can also become graphite with no barrier, which may be too easy, the precursor alone still stops up to 650 °C in rev-vdW-DF2. Other residues, or fragments that don't reach bare C, can still shut the face, so that is no sign of stability either. Near or below the simulated amounts of Ni*, DFT's layers rebuild the face or react, so their saturation is unsure, and a real face may go on reacting.", "rev-vdW-DF2": 873.0, "r²SCAN+rVV10": 923.0}, {"member": "Ni(iPr-dad)2", "note": "With shared crowding, none. Any metal from the precursor by itself grows at this compound face's rates, though it would soon cover the face, so such growth may be false. The precursor's carbon has no sink in the model's main runs, so any that stays shuts the face, and limits the growth by assumption. A lack of deposition by the precursor alone, or a window's upper end, is therefore no sign that it's stable. In the other limit, if its carbon can also become graphite with no barrier, which may be too easy, the precursor alone first goes on depositing at 625 °C in rev-vdW-DF2. Only bare C atoms and chains become graphite, so any other fragments can jam the face, and delay that by over 100 K. Near or below the simulated amounts of Ni*, DFT's layers rebuild the face or react, so their saturation is unsure, and a real face may go on reacting.", "r²SCAN+rVV10": 823.0, "optB88-vdW": 873.0}, {"member": "Ni(tmeda)Cl2", "note": "Any metal from the precursor by itself grows at this compound face's rates, though it would soon cover the face, so such growth may be false. The precursor's carbon has no sink in the model's main runs, so any that stays shuts the face, and limits the growth by assumption. A lack of deposition by the precursor alone, or a window's upper end, is therefore no sign that it's stable. Only bare C atoms and chains become graphite, so any other fragments can jam the face, and delay that by over 100 K. Each functional takes free Ni(tmeda)Cl2 at its own lowest spin, with 0 unpaired electrons in rev-vdW-DF2, but 2 in r²SCAN+rVV10 and 2 in RPBE. On the face they all began from rev-vdW-DF2's spin, so one that favours another may bind it too weakly, by up to several tenths of an eV. Near or below the simulated amounts of Ni*, DFT's layers rebuild the face or react, so their saturation is unsure, and a real face may go on reacting."}, {"member": "NiCl2", "note": "For this halide the functionals may err downhill. rev-vdW-DF2's enthalpy of NiCl2(g) → Ni(s) + Cl2(g) at 25 °C is 0.29 eV, 63% under CCSD(T)'s 0.78 (which uses the metal's measured sublimation), and optB88-vdW's is near it. So their growth, above all by the precursor alone, may be false or begin too cold. Any metal from the precursor by itself grows at this compound face's rates, though it would soon cover the face, so such growth may be false. In rev-vdW-DF2 NiCl2's dose is over 10,000 times its vapour pressure at 50 to 275 °C, so it would probably just condense there. The model doesn't let it, so any growth there may be false. Near or below the simulated amounts of Ni*, DFT's layers rebuild the face or react, so their saturation is unsure, and a real face may go on reacting.", "rev-vdW-DF2": 448.0, "r²SCAN+rVV10": 923.0, "optB88-vdW": 498.0, "RPBE": 898.0}, {"member": "NiCp(NO)", "note": "Any metal from the precursor by itself grows at this compound face's rates, though it would soon cover the face, so such growth may be false. The precursor's carbon has no sink in the model's main runs, so any that stays shuts the face, and limits the growth by assumption. A lack of deposition by the precursor alone, or a window's upper end, is therefore no sign that it's stable. In the other limit, if its carbon can also become graphite with no barrier, which may be too easy, the precursor alone still stops up to 650 °C in rev-vdW-DF2. Other residues, or fragments that don't reach bare C, can still shut the face, so that is no sign of stability either. Near or below the simulated amounts of O*, DFT's layers rebuild the face or react, so their saturation is unsure, and a real face may go on reacting.", "rev-vdW-DF2": 823.0, "r²SCAN+rVV10": 873.0, "optB88-vdW": 823.0, "RPBE": 823.0}, {"member": "NiCp2", "note": "No temperature can be given in r²SCAN+rVV10 and RPBE. Any metal from the precursor by itself grows at this compound face's rates, though it would soon cover the face, so such growth may be false. The precursor's carbon has no sink in the model's main runs, so any that stays shuts the face, and limits the growth by assumption. A lack of deposition by the precursor alone, or a window's upper end, is therefore no sign that it's stable. In the other limit, if its carbon can also become graphite with no barrier, which may be too easy, the precursor alone first goes on depositing at 375 °C in rev-vdW-DF2. Only bare C atoms and chains become graphite, so any other fragments can jam the face, and delay that by over 100 K. Near or below the simulated amounts of Ni*, DFT's layers rebuild the face or react, so their saturation is unsure, and a real face may go on reacting.", "rev-vdW-DF2": 723.0, "optB88-vdW": 723.0}]}, {"quantity": "the lowest temperature at which one dose of the precursor by itself leaves a C atom a nm² in broken ligands, in K", "methods_and_checks": ["Our own mean-field simulations of thermal ALD on one face of the film, every 25 °C from 50 to 650 °C, with rate constants from plane-wave DFT: rev-vdW-DF2's structures and vibrations, and each functional's single points. Doses are 10 Pa of the precursor for 2 s and 100 Pa of each co-reactant for 10 s. optB88-vdW is close kin to rev-vdW-DF2, and RPBE has no dispersion, which can give a molecule a false barrier to landing. The model has only the film's own surface and buries free carbon only where a quantity says so, so it can miss the decomposition that ends a real window. It assumes that by-products never return, so that an uphill cycle can run, that a dose of Si or B limits itself, and that just one layer of a compound film can react in a cycle, and mixes freely. It also assumes that H and a co-reactant's own species don't crowd the precursor's, though in DFT's layers they do. Many windows rest on that, so a note gives rev-vdW-DF2's value with shared crowding where it differs. Each cycle has its own list of steps, whose choice can change a carbon-bearing precursor's growth hundreds of times, and decide whether there is any. A full layer can jam, since a step's products need their whole size in it, which can give a false lack of growth. Growth can be very sensitive to those sizes: making one residue 7% smaller cut one cycle's a hundredfold, and giving fragments that differ only in H their own sizes, in place of one, moved some onsets by over 200 K, in several functionals alike. Growth counts as the film's where it's near its composition, the precursor doesn't go on depositing with its residues, and no one foreign solid stays favoured, with over one atom a nm² of its foreign elements on the face, through all the doses (in unlimited growth, the precursor's) of the last cycle, or of most of the last ones where they swing. One usually is after some dose, so a real film may be impure. Growth doesn't count as self-limited where a longer dose of the precursor, or of a co-reactant with Al or Zn, was found to raise the deposit steeply, to several layers. All four functionals put every checked deposition from a halide, a carbonyl or RuO4 too far uphill, by about half of its enthalpy's mean size, so a lack of growth, or etching, may be false even where they agree. This model missed our pass mark against published processes (70% of each outcome right, and temperatures within 50 K, better than guessing their median and 75% in order). So did an earlier version, whose cases guided its changes. It ran at its own doses, on flat faces, and is fitted to no case, but wasn't built blind to any. Growth counted, self-limited or not, at any temperature that the paper tried, unless one foreign solid stayed favoured. The figures are rev-vdW-DF2's. Its new cases are too few for a pass. Of 6 processes that grew the metal, it grew it in 3, but all of those are just old cases with one more dose. In 6 that grew an oxide or a nitride, it grew no metal, but nothing else either. For 7 precursors, its temperatures of decomposition were a mean 219 K from the published ones (42% of the absolute temperature; +162 K with its sign), or 120 K (23%; +40 K) if their carbon can become graphite, against 85 K for guessing their median. Many of the published ones are only upper bounds, and one is disputed. On the old cases, which are no test of the changes, it grew the metal in 19 of the 24 that did (RPBE in 4, and rev-vdW-DF2 in 2 if every adsorbate crowds every other), and wrongly in 3 of the 11 that didn't. It was off by 78 K (16%; +58 K) in 18 lowest reported temperatures of growth, against 47 K for guessing, and by 267 K (50%; +255 K) in 8 of decomposition, or 126 K (24%; +37 K) with graphite, against 86 K. Temperatures outside 50 to 650 °C count as those ends, and without graphite 9 of the 15 precursors didn't decompose below 650 °C. Most of the processes that grew the metal burn the ligands of Ru, Rh or Ir, and none confirms the model's growth from a chloride, or of a silicide or an aluminide. The model also missed our pass mark on published processes for Co, Cu, Ni, Pt, W and four nitrides, with no silicide or aluminide among them. They were listed beforehand, but the model was then changed after runs on closely related cycles, and a few weren't calculated. In rev-vdW-DF2 it grew the metal in 13 of 15 that did (7 if every adsorbate crowds every other, and 4 in RPBE), though two of those were only a Cu precursor's own decomposition. The count stayed at 13 until more of nitrogen's steps were added, which made it 14, but that came after these results had been seen, so the gain is no test. It grew the metal in just 2 of 12 more that had been set aside as poorer tests. It grew a conducting nitride in 2 of 10 that did, and only from 450 °C. Of 28 that gave an oxide, another nitride or nothing, it wrongly grew the conductor in 11 (4 with that crowding), and nothing in 14. With O₂ or O₃ as the only co-reactant, all 12 processes of Co, Cu, Ni and W really gave oxides, but it gave the metal in 7. It was off by a mean 122 K (23% of the absolute temperature; +89 K with its sign) in 11 lowest reported temperatures of growth, most of all on the nitrides, against 79 K for guessing their median. In 11 temperatures of decomposition, many only bounds and none on Cu or Ni, it was off by 264 K (51%; +264 K), or 135 K (26%; +84 K) with graphite, against 66 K. Those figures count as 650 °C the 2 that didn't grow below that, and the 7 that didn't decompose (1 with graphite)."], "members": [{"member": "Ni(CH2CHCH2)2", "note": "Perhaps lower in rev-vdW-DF2, r²SCAN+rVV10, optB88-vdW and RPBE. With shared crowding, 373 K. Any metal from the precursor by itself grows at this compound face's rates, though it would soon cover the face, so such growth may be false. As the precursor lands, a ligand already lets go of much of its hold on the metal, so its binding includes that, and its first barriers aren't those of the whole molecule. Whether a search finds such a form is partly chance, and can make similar precursors' binding differ by over 2 eV. The precursor's carbon has no sink in the model's main runs, so any that stays shuts the face, and limits the growth by assumption. A lack of deposition by the precursor alone, or a window's upper end, is therefore no sign that it's stable. In the other limit, if its carbon can also become graphite with no barrier, which may be too easy, the precursor alone first goes on depositing at 150 °C in rev-vdW-DF2. Only bare C atoms and chains become graphite, so any other fragments can jam the face, and delay that by over 100 K. Near or below the simulated amounts of Ni*, DFT's layers rebuild the face or react, so their saturation is unsure, and a real face may go on reacting."}, {"member": "Ni(CH2CHCH2)Cp", "note": "Perhaps lower in rev-vdW-DF2, r²SCAN+rVV10, optB88-vdW and RPBE. With shared crowding, 348 K. Any metal from the precursor by itself grows at this compound face's rates, though it would soon cover the face, so such growth may be false. As the precursor lands, a ligand already lets go of much of its hold on the metal, so its binding includes that, and its first barriers aren't those of the whole molecule. Whether a search finds such a form is partly chance, and can make similar precursors' binding differ by over 2 eV. The precursor's carbon has no sink in the model's main runs, so any that stays shuts the face, and limits the growth by assumption. A lack of deposition by the precursor alone, or a window's upper end, is therefore no sign that it's stable. In the other limit, if its carbon can also become graphite with no barrier, which may be too easy, the precursor alone first goes on depositing at 175 °C in rev-vdW-DF2. Only bare C atoms and chains become graphite, so any other fragments can jam the face, and delay that by over 100 K. Near or below the simulated amounts of Ni*, DFT's layers rebuild the face or react, so their saturation is unsure, and a real face may go on reacting."}, {"member": "Ni(CO)4", "note": "None up to 923 K in RPBE. With shared crowding, none. Any metal from the precursor by itself grows at this compound face's rates, though it would soon cover the face, so such growth may be false. The precursor's carbon has no sink in the model's main runs, so any that stays shuts the face, and limits the growth by assumption. A lack of deposition by the precursor alone, or a window's upper end, is therefore no sign that it's stable. In the other limit, if its carbon can also become graphite with no barrier, which may be too easy, the precursor alone first goes on depositing at 50 °C in rev-vdW-DF2. Only bare C atoms and chains become graphite, so any other fragments can jam the face, and delay that by over 100 K. Near or below the simulated amounts of Ni*, DFT's layers rebuild the face or react, so their saturation is unsure, and a real face may go on reacting.", "r²SCAN+rVV10": 848.0, "optB88-vdW": 823.0}, {"member": "Ni(EtCp)2", "note": "None up to 923 K in RPBE. Perhaps lower in rev-vdW-DF2, r²SCAN+rVV10 and optB88-vdW. Any metal from the precursor by itself grows at this compound face's rates, though it would soon cover the face, so such growth may be false. The precursor's carbon has no sink in the model's main runs, so any that stays shuts the face, and limits the growth by assumption. A lack of deposition by the precursor alone, or a window's upper end, is therefore no sign that it's stable. In the other limit, if its carbon can also become graphite with no barrier, which may be too easy, the precursor alone first goes on depositing at 400 °C in rev-vdW-DF2. Only bare C atoms and chains become graphite, so any other fragments can jam the face, and delay that by over 100 K."}, {"member": "Ni(Me-amd)2", "note": "Perhaps lower in rev-vdW-DF2, r²SCAN+rVV10, optB88-vdW and RPBE. With shared crowding, 348 K. Any metal from the precursor by itself grows at this compound face's rates, though it would soon cover the face, so such growth may be false. As the precursor lands, a ligand already lets go of much of its hold on the metal, so its binding includes that, and its first barriers aren't those of the whole molecule. Whether a search finds such a form is partly chance, and can make similar precursors' binding differ by over 2 eV. The precursor's carbon has no sink in the model's main runs, so any that stays shuts the face, and limits the growth by assumption. A lack of deposition by the precursor alone, or a window's upper end, is therefore no sign that it's stable. In the other limit, if its carbon can also become graphite with no barrier, which may be too easy, the precursor alone first goes on depositing at 175 °C in rev-vdW-DF2. Only bare C atoms and chains become graphite, so any other fragments can jam the face, and delay that by over 100 K. Near or below the simulated amounts of Ni*, DFT's layers rebuild the face or react, so their saturation is unsure, and a real face may go on reacting."}, {"member": "Ni(acac)2", "note": "Perhaps lower in rev-vdW-DF2, r²SCAN+rVV10, optB88-vdW and RPBE. With shared crowding, 398 K. As the precursor lands, a ligand already lets go of much of its hold on the metal, so its binding includes that, and its first barriers aren't those of the whole molecule. Whether a search finds such a form is partly chance, and can make similar precursors' binding differ by over 2 eV. The precursor's carbon has no sink in the model's main runs, so any that stays shuts the face, and limits the growth by assumption. A lack of deposition by the precursor alone, or a window's upper end, is therefore no sign that it's stable. In the other limit, if its carbon can also become graphite with no barrier, which may be too easy, the precursor alone still stops up to 650 °C in rev-vdW-DF2. Other residues, or fragments that don't reach bare C, can still shut the face, so that is no sign of stability either. Near or below the simulated amounts of O*, DFT's layers rebuild the face or react, so their saturation is unsure, and a real face may go on reacting."}, {"member": "Ni(dmap)2", "note": "Perhaps lower in rev-vdW-DF2, r²SCAN+rVV10, optB88-vdW and RPBE. With shared crowding, 398 K. Any metal from the precursor by itself grows at this compound face's rates, though it would soon cover the face, so such growth may be false. As the precursor lands, a ligand already lets go of much of its hold on the metal, so its binding includes that, and its first barriers aren't those of the whole molecule. Whether a search finds such a form is partly chance, and can make similar precursors' binding differ by over 2 eV. The precursor's carbon has no sink in the model's main runs, so any that stays shuts the face, and limits the growth by assumption. A lack of deposition by the precursor alone, or a window's upper end, is therefore no sign that it's stable. In the other limit, if its carbon can also become graphite with no barrier, which may be too easy, the precursor alone first goes on depositing at 200 °C in rev-vdW-DF2. Only bare C atoms and chains become graphite, so any other fragments can jam the face, and delay that by over 100 K. Near or below the simulated amounts of Ni* and O*, DFT's layers rebuild the face or react, so their saturation is unsure, and a real face may go on reacting."}, {"member": "Ni(iPr-amd)2", "note": "Perhaps lower in rev-vdW-DF2, r²SCAN+rVV10, optB88-vdW and RPBE. Any metal from the precursor by itself grows at this compound face's rates, though it would soon cover the face, so such growth may be false. As the precursor lands, a ligand already lets go of much of its hold on the metal, so its binding includes that, and its first barriers aren't those of the whole molecule. Whether a search finds such a form is partly chance, and can make similar precursors' binding differ by over 2 eV. The precursor's carbon has no sink in the model's main runs, so any that stays shuts the face, and limits the growth by assumption. A lack of deposition by the precursor alone, or a window's upper end, is therefore no sign that it's stable. In the other limit, if its carbon can also become graphite with no barrier, which may be too easy, the precursor alone still stops up to 650 °C in rev-vdW-DF2. Other residues, or fragments that don't reach bare C, can still shut the face, so that is no sign of stability either. Near or below the simulated amounts of Ni*, DFT's layers rebuild the face or react, so their saturation is unsure, and a real face may go on reacting."}, {"member": "Ni(iPr-dad)2", "note": "Perhaps lower in rev-vdW-DF2, r²SCAN+rVV10, optB88-vdW and RPBE. Any metal from the precursor by itself grows at this compound face's rates, though it would soon cover the face, so such growth may be false. The precursor's carbon has no sink in the model's main runs, so any that stays shuts the face, and limits the growth by assumption. A lack of deposition by the precursor alone, or a window's upper end, is therefore no sign that it's stable. In the other limit, if its carbon can also become graphite with no barrier, which may be too easy, the precursor alone first goes on depositing at 625 °C in rev-vdW-DF2. Only bare C atoms and chains become graphite, so any other fragments can jam the face, and delay that by over 100 K. Near or below the simulated amounts of Ni*, DFT's layers rebuild the face or react, so their saturation is unsure, and a real face may go on reacting."}, {"member": "Ni(tmeda)Cl2", "note": "None up to 923 K in rev-vdW-DF2 and RPBE. Any metal from the precursor by itself grows at this compound face's rates, though it would soon cover the face, so such growth may be false. The precursor's carbon has no sink in the model's main runs, so any that stays shuts the face, and limits the growth by assumption. A lack of deposition by the precursor alone, or a window's upper end, is therefore no sign that it's stable. Only bare C atoms and chains become graphite, so any other fragments can jam the face, and delay that by over 100 K. Each functional takes free Ni(tmeda)Cl2 at its own lowest spin, with 0 unpaired electrons in rev-vdW-DF2, but 2 in r²SCAN+rVV10 and 2 in RPBE. On the face they all began from rev-vdW-DF2's spin, so one that favours another may bind it too weakly, by up to several tenths of an eV. Near or below the simulated amounts of Ni*, DFT's layers rebuild the face or react, so their saturation is unsure, and a real face may go on reacting.", "optB88-vdW": 723.0}, {"member": "NiCp(NO)", "note": "Perhaps lower in rev-vdW-DF2, r²SCAN+rVV10, optB88-vdW and RPBE. With shared crowding, 498 K. Any metal from the precursor by itself grows at this compound face's rates, though it would soon cover the face, so such growth may be false. The precursor's carbon has no sink in the model's main runs, so any that stays shuts the face, and limits the growth by assumption. A lack of deposition by the precursor alone, or a window's upper end, is therefore no sign that it's stable. In the other limit, if its carbon can also become graphite with no barrier, which may be too easy, the precursor alone still stops up to 650 °C in rev-vdW-DF2. Other residues, or fragments that don't reach bare C, can still shut the face, so that is no sign of stability either. Near or below the simulated amounts of O*, DFT's layers rebuild the face or react, so their saturation is unsure, and a real face may go on reacting."}, {"member": "NiCp2", "note": "None up to 923 K in RPBE. Perhaps lower in rev-vdW-DF2, r²SCAN+rVV10 and optB88-vdW. Any metal from the precursor by itself grows at this compound face's rates, though it would soon cover the face, so such growth may be false. The precursor's carbon has no sink in the model's main runs, so any that stays shuts the face, and limits the growth by assumption. A lack of deposition by the precursor alone, or a window's upper end, is therefore no sign that it's stable. In the other limit, if its carbon can also become graphite with no barrier, which may be too easy, the precursor alone first goes on depositing at 375 °C in rev-vdW-DF2. Only bare C atoms and chains become graphite, so any other fragments can jam the face, and delay that by over 100 K. Near or below the simulated amounts of Ni*, DFT's layers rebuild the face or react, so their saturation is unsure, and a real face may go on reacting."}]}, {"quantity": "the lowest temperature at which the precursor by itself goes on depositing if its carbon can also become graphite with no barrier, in K", "methods_and_checks": ["Our own mean-field simulations of thermal ALD on one face of the film, every 25 °C from 50 to 650 °C, with rate constants from plane-wave DFT: rev-vdW-DF2's structures and vibrations, and each functional's single points. Doses are 10 Pa of the precursor for 2 s and 100 Pa of each co-reactant for 10 s. optB88-vdW is close kin to rev-vdW-DF2, and RPBE has no dispersion, which can give a molecule a false barrier to landing. The model has only the film's own surface and buries free carbon only where a quantity says so, so it can miss the decomposition that ends a real window. It assumes that by-products never return, so that an uphill cycle can run, that a dose of Si or B limits itself, and that just one layer of a compound film can react in a cycle, and mixes freely. It also assumes that H and a co-reactant's own species don't crowd the precursor's, though in DFT's layers they do. Many windows rest on that, so a note gives rev-vdW-DF2's value with shared crowding where it differs. Each cycle has its own list of steps, whose choice can change a carbon-bearing precursor's growth hundreds of times, and decide whether there is any. A full layer can jam, since a step's products need their whole size in it, which can give a false lack of growth. Growth can be very sensitive to those sizes: making one residue 7% smaller cut one cycle's a hundredfold, and giving fragments that differ only in H their own sizes, in place of one, moved some onsets by over 200 K, in several functionals alike. Growth counts as the film's where it's near its composition, the precursor doesn't go on depositing with its residues, and no one foreign solid stays favoured, with over one atom a nm² of its foreign elements on the face, through all the doses (in unlimited growth, the precursor's) of the last cycle, or of most of the last ones where they swing. One usually is after some dose, so a real film may be impure. Growth doesn't count as self-limited where a longer dose of the precursor, or of a co-reactant with Al or Zn, was found to raise the deposit steeply, to several layers. All four functionals put every checked deposition from a halide, a carbonyl or RuO4 too far uphill, by about half of its enthalpy's mean size, so a lack of growth, or etching, may be false even where they agree. This model missed our pass mark against published processes (70% of each outcome right, and temperatures within 50 K, better than guessing their median and 75% in order). So did an earlier version, whose cases guided its changes. It ran at its own doses, on flat faces, and is fitted to no case, but wasn't built blind to any. Growth counted, self-limited or not, at any temperature that the paper tried, unless one foreign solid stayed favoured. The figures are rev-vdW-DF2's. Its new cases are too few for a pass. Of 6 processes that grew the metal, it grew it in 3, but all of those are just old cases with one more dose. In 6 that grew an oxide or a nitride, it grew no metal, but nothing else either. For 7 precursors, its temperatures of decomposition were a mean 219 K from the published ones (42% of the absolute temperature; +162 K with its sign), or 120 K (23%; +40 K) if their carbon can become graphite, against 85 K for guessing their median. Many of the published ones are only upper bounds, and one is disputed. On the old cases, which are no test of the changes, it grew the metal in 19 of the 24 that did (RPBE in 4, and rev-vdW-DF2 in 2 if every adsorbate crowds every other), and wrongly in 3 of the 11 that didn't. It was off by 78 K (16%; +58 K) in 18 lowest reported temperatures of growth, against 47 K for guessing, and by 267 K (50%; +255 K) in 8 of decomposition, or 126 K (24%; +37 K) with graphite, against 86 K. Temperatures outside 50 to 650 °C count as those ends, and without graphite 9 of the 15 precursors didn't decompose below 650 °C. Most of the processes that grew the metal burn the ligands of Ru, Rh or Ir, and none confirms the model's growth from a chloride, or of a silicide or an aluminide. The model also missed our pass mark on published processes for Co, Cu, Ni, Pt, W and four nitrides, with no silicide or aluminide among them. They were listed beforehand, but the model was then changed after runs on closely related cycles, and a few weren't calculated. In rev-vdW-DF2 it grew the metal in 13 of 15 that did (7 if every adsorbate crowds every other, and 4 in RPBE), though two of those were only a Cu precursor's own decomposition. The count stayed at 13 until more of nitrogen's steps were added, which made it 14, but that came after these results had been seen, so the gain is no test. It grew the metal in just 2 of 12 more that had been set aside as poorer tests. It grew a conducting nitride in 2 of 10 that did, and only from 450 °C. Of 28 that gave an oxide, another nitride or nothing, it wrongly grew the conductor in 11 (4 with that crowding), and nothing in 14. With O₂ or O₃ as the only co-reactant, all 12 processes of Co, Cu, Ni and W really gave oxides, but it gave the metal in 7. It was off by a mean 122 K (23% of the absolute temperature; +89 K with its sign) in 11 lowest reported temperatures of growth, most of all on the nitrides, against 79 K for guessing their median. In 11 temperatures of decomposition, many only bounds and none on Cu or Ni, it was off by 264 K (51%; +264 K), or 135 K (26%; +84 K) with graphite, against 66 K. Those figures count as 650 °C the 2 that didn't grow below that, and the 7 that didn't decompose (1 with graphite)."], "members": [{"member": "Ni(CH2CHCH2)2", "note": "Any metal from the precursor by itself grows at this compound face's rates, though it would soon cover the face, so such growth may be false. As the precursor lands, a ligand already lets go of much of its hold on the metal, so its binding includes that, and its first barriers aren't those of the whole molecule. Whether a search finds such a form is partly chance, and can make similar precursors' binding differ by over 2 eV. The precursor's carbon has no sink in the model's main runs, so any that stays shuts the face, and limits the growth by assumption. A lack of deposition by the precursor alone, or a window's upper end, is therefore no sign that it's stable. In the other limit, if its carbon can also become graphite with no barrier, which may be too easy, the precursor alone first goes on depositing at 150 °C in rev-vdW-DF2. Only bare C atoms and chains become graphite, so any other fragments can jam the face, and delay that by over 100 K. Near or below the simulated amounts of Ni*, DFT's layers rebuild the face or react, so their saturation is unsure, and a real face may go on reacting.", "rev-vdW-DF2": 423.0, "r²SCAN+rVV10": 448.0, "optB88-vdW": 423.0, "RPBE": 498.0}, {"member": "Ni(CH2CHCH2)Cp", "note": "Any metal from the precursor by itself grows at this compound face's rates, though it would soon cover the face, so such growth may be false. As the precursor lands, a ligand already lets go of much of its hold on the metal, so its binding includes that, and its first barriers aren't those of the whole molecule. Whether a search finds such a form is partly chance, and can make similar precursors' binding differ by over 2 eV. The precursor's carbon has no sink in the model's main runs, so any that stays shuts the face, and limits the growth by assumption. A lack of deposition by the precursor alone, or a window's upper end, is therefore no sign that it's stable. In the other limit, if its carbon can also become graphite with no barrier, which may be too easy, the precursor alone first goes on depositing at 175 °C in rev-vdW-DF2. Only bare C atoms and chains become graphite, so any other fragments can jam the face, and delay that by over 100 K. Near or below the simulated amounts of Ni*, DFT's layers rebuild the face or react, so their saturation is unsure, and a real face may go on reacting.", "rev-vdW-DF2": 448.0, "RPBE": 498.0}, {"member": "Ni(CO)4", "note": "Perhaps lower in rev-vdW-DF2 and optB88-vdW. Any metal from the precursor by itself grows at this compound face's rates, though it would soon cover the face, so such growth may be false. The precursor's carbon has no sink in the model's main runs, so any that stays shuts the face, and limits the growth by assumption. A lack of deposition by the precursor alone, or a window's upper end, is therefore no sign that it's stable. In the other limit, if its carbon can also become graphite with no barrier, which may be too easy, the precursor alone first goes on depositing at 50 °C in rev-vdW-DF2. Only bare C atoms and chains become graphite, so any other fragments can jam the face, and delay that by over 100 K. Near or below the simulated amounts of Ni*, DFT's layers rebuild the face or react, so their saturation is unsure, and a real face may go on reacting.", "r²SCAN+rVV10": 348.0, "RPBE": 598.0}, {"member": "Ni(EtCp)2", "note": "No temperature can be given in RPBE. With shared crowding, 448 K. Any metal from the precursor by itself grows at this compound face's rates, though it would soon cover the face, so such growth may be false. The precursor's carbon has no sink in the model's main runs, so any that stays shuts the face, and limits the growth by assumption. A lack of deposition by the precursor alone, or a window's upper end, is therefore no sign that it's stable. In the other limit, if its carbon can also become graphite with no barrier, which may be too easy, the precursor alone first goes on depositing at 400 °C in rev-vdW-DF2. Only bare C atoms and chains become graphite, so any other fragments can jam the face, and delay that by over 100 K.", "rev-vdW-DF2": 673.0, "r²SCAN+rVV10": 723.0}, {"member": "Ni(Me-amd)2", "note": "Any metal from the precursor by itself grows at this compound face's rates, though it would soon cover the face, so such growth may be false. As the precursor lands, a ligand already lets go of much of its hold on the metal, so its binding includes that, and its first barriers aren't those of the whole molecule. Whether a search finds such a form is partly chance, and can make similar precursors' binding differ by over 2 eV. The precursor's carbon has no sink in the model's main runs, so any that stays shuts the face, and limits the growth by assumption. A lack of deposition by the precursor alone, or a window's upper end, is therefore no sign that it's stable. In the other limit, if its carbon can also become graphite with no barrier, which may be too easy, the precursor alone first goes on depositing at 175 °C in rev-vdW-DF2. Only bare C atoms and chains become graphite, so any other fragments can jam the face, and delay that by over 100 K. Near or below the simulated amounts of Ni*, DFT's layers rebuild the face or react, so their saturation is unsure, and a real face may go on reacting.", "rev-vdW-DF2": 448.0, "optB88-vdW": 448.0, "RPBE": 423.0}, {"member": "Ni(acac)2", "note": "No temperature can be given in rev-vdW-DF2, r²SCAN+rVV10, optB88-vdW and RPBE. As the precursor lands, a ligand already lets go of much of its hold on the metal, so its binding includes that, and its first barriers aren't those of the whole molecule. Whether a search finds such a form is partly chance, and can make similar precursors' binding differ by over 2 eV. The precursor's carbon has no sink in the model's main runs, so any that stays shuts the face, and limits the growth by assumption. A lack of deposition by the precursor alone, or a window's upper end, is therefore no sign that it's stable. In the other limit, if its carbon can also become graphite with no barrier, which may be too easy, the precursor alone still stops up to 650 °C in rev-vdW-DF2. Other residues, or fragments that don't reach bare C, can still shut the face, so that is no sign of stability either. Near or below the simulated amounts of O*, DFT's layers rebuild the face or react, so their saturation is unsure, and a real face may go on reacting."}, {"member": "Ni(dmap)2", "note": "Any metal from the precursor by itself grows at this compound face's rates, though it would soon cover the face, so such growth may be false. As the precursor lands, a ligand already lets go of much of its hold on the metal, so its binding includes that, and its first barriers aren't those of the whole molecule. Whether a search finds such a form is partly chance, and can make similar precursors' binding differ by over 2 eV. The precursor's carbon has no sink in the model's main runs, so any that stays shuts the face, and limits the growth by assumption. A lack of deposition by the precursor alone, or a window's upper end, is therefore no sign that it's stable. In the other limit, if its carbon can also become graphite with no barrier, which may be too easy, the precursor alone first goes on depositing at 200 °C in rev-vdW-DF2. Only bare C atoms and chains become graphite, so any other fragments can jam the face, and delay that by over 100 K. Near or below the simulated amounts of Ni* and O*, DFT's layers rebuild the face or react, so their saturation is unsure, and a real face may go on reacting.", "r²SCAN+rVV10": 498.0, "RPBE": 498.0}, {"member": "Ni(iPr-amd)2", "note": "No temperature can be given in rev-vdW-DF2, r²SCAN+rVV10, optB88-vdW and RPBE. With shared crowding, 573 K. Any metal from the precursor by itself grows at this compound face's rates, though it would soon cover the face, so such growth may be false. As the precursor lands, a ligand already lets go of much of its hold on the metal, so its binding includes that, and its first barriers aren't those of the whole molecule. Whether a search finds such a form is partly chance, and can make similar precursors' binding differ by over 2 eV. The precursor's carbon has no sink in the model's main runs, so any that stays shuts the face, and limits the growth by assumption. A lack of deposition by the precursor alone, or a window's upper end, is therefore no sign that it's stable. In the other limit, if its carbon can also become graphite with no barrier, which may be too easy, the precursor alone still stops up to 650 °C in rev-vdW-DF2. Other residues, or fragments that don't reach bare C, can still shut the face, so that is no sign of stability either. Near or below the simulated amounts of Ni*, DFT's layers rebuild the face or react, so their saturation is unsure, and a real face may go on reacting."}, {"member": "Ni(iPr-dad)2", "note": "No temperature can be given in r²SCAN+rVV10 and optB88-vdW. With shared crowding, none. Any metal from the precursor by itself grows at this compound face's rates, though it would soon cover the face, so such growth may be false. The precursor's carbon has no sink in the model's main runs, so any that stays shuts the face, and limits the growth by assumption. A lack of deposition by the precursor alone, or a window's upper end, is therefore no sign that it's stable. In the other limit, if its carbon can also become graphite with no barrier, which may be too easy, the precursor alone first goes on depositing at 625 °C in rev-vdW-DF2. Only bare C atoms and chains become graphite, so any other fragments can jam the face, and delay that by over 100 K. Near or below the simulated amounts of Ni*, DFT's layers rebuild the face or react, so their saturation is unsure, and a real face may go on reacting.", "rev-vdW-DF2": 898.0}, {"member": "Ni(tmeda)Cl2", "note": "Any metal from the precursor by itself grows at this compound face's rates, though it would soon cover the face, so such growth may be false. The precursor's carbon has no sink in the model's main runs, so any that stays shuts the face, and limits the growth by assumption. A lack of deposition by the precursor alone, or a window's upper end, is therefore no sign that it's stable. Only bare C atoms and chains become graphite, so any other fragments can jam the face, and delay that by over 100 K. Each functional takes free Ni(tmeda)Cl2 at its own lowest spin, with 0 unpaired electrons in rev-vdW-DF2, but 2 in r²SCAN+rVV10 and 2 in RPBE. On the face they all began from rev-vdW-DF2's spin, so one that favours another may bind it too weakly, by up to several tenths of an eV. Near or below the simulated amounts of Ni*, DFT's layers rebuild the face or react, so their saturation is unsure, and a real face may go on reacting."}, {"member": "NiCp(NO)", "note": "No temperature can be given in rev-vdW-DF2, r²SCAN+rVV10, optB88-vdW and RPBE. Any metal from the precursor by itself grows at this compound face's rates, though it would soon cover the face, so such growth may be false. The precursor's carbon has no sink in the model's main runs, so any that stays shuts the face, and limits the growth by assumption. A lack of deposition by the precursor alone, or a window's upper end, is therefore no sign that it's stable. In the other limit, if its carbon can also become graphite with no barrier, which may be too easy, the precursor alone still stops up to 650 °C in rev-vdW-DF2. Other residues, or fragments that don't reach bare C, can still shut the face, so that is no sign of stability either. Near or below the simulated amounts of O*, DFT's layers rebuild the face or react, so their saturation is unsure, and a real face may go on reacting."}, {"member": "NiCp2", "note": "No temperature can be given in RPBE. With shared crowding, 673 K. Any metal from the precursor by itself grows at this compound face's rates, though it would soon cover the face, so such growth may be false. The precursor's carbon has no sink in the model's main runs, so any that stays shuts the face, and limits the growth by assumption. A lack of deposition by the precursor alone, or a window's upper end, is therefore no sign that it's stable. In the other limit, if its carbon can also become graphite with no barrier, which may be too easy, the precursor alone first goes on depositing at 375 °C in rev-vdW-DF2. Only bare C atoms and chains become graphite, so any other fragments can jam the face, and delay that by over 100 K. Near or below the simulated amounts of Ni*, DFT's layers rebuild the face or react, so their saturation is unsure, and a real face may go on reacting.", "rev-vdW-DF2": 648.0, "r²SCAN+rVV10": 673.0, "optB88-vdW": 673.0}]}, {"quantity": "the width of the film's window of self-limited growth up to 400 °C, in K (25 for each temperature in it)", "methods_and_checks": ["Our own mean-field simulations of thermal ALD on one face of the film, every 25 °C from 50 to 650 °C, with rate constants from plane-wave DFT: rev-vdW-DF2's structures and vibrations, and each functional's single points. Doses are 10 Pa of the precursor for 2 s and 100 Pa of each co-reactant for 10 s. optB88-vdW is close kin to rev-vdW-DF2, and RPBE has no dispersion, which can give a molecule a false barrier to landing. The model has only the film's own surface and buries free carbon only where a quantity says so, so it can miss the decomposition that ends a real window. It assumes that by-products never return, so that an uphill cycle can run, that a dose of Si or B limits itself, and that just one layer of a compound film can react in a cycle, and mixes freely. It also assumes that H and a co-reactant's own species don't crowd the precursor's, though in DFT's layers they do. Many windows rest on that, so a note gives rev-vdW-DF2's value with shared crowding where it differs. Each cycle has its own list of steps, whose choice can change a carbon-bearing precursor's growth hundreds of times, and decide whether there is any. A full layer can jam, since a step's products need their whole size in it, which can give a false lack of growth. Growth can be very sensitive to those sizes: making one residue 7% smaller cut one cycle's a hundredfold, and giving fragments that differ only in H their own sizes, in place of one, moved some onsets by over 200 K, in several functionals alike. Growth counts as the film's where it's near its composition, the precursor doesn't go on depositing with its residues, and no one foreign solid stays favoured, with over one atom a nm² of its foreign elements on the face, through all the doses (in unlimited growth, the precursor's) of the last cycle, or of most of the last ones where they swing. One usually is after some dose, so a real film may be impure. Growth doesn't count as self-limited where a longer dose of the precursor, or of a co-reactant with Al or Zn, was found to raise the deposit steeply, to several layers. All four functionals put every checked deposition from a halide, a carbonyl or RuO4 too far uphill, by about half of its enthalpy's mean size, so a lack of growth, or etching, may be false even where they agree. This model missed our pass mark against published processes (70% of each outcome right, and temperatures within 50 K, better than guessing their median and 75% in order). So did an earlier version, whose cases guided its changes. It ran at its own doses, on flat faces, and is fitted to no case, but wasn't built blind to any. Growth counted, self-limited or not, at any temperature that the paper tried, unless one foreign solid stayed favoured. The figures are rev-vdW-DF2's. Its new cases are too few for a pass. Of 6 processes that grew the metal, it grew it in 3, but all of those are just old cases with one more dose. In 6 that grew an oxide or a nitride, it grew no metal, but nothing else either. For 7 precursors, its temperatures of decomposition were a mean 219 K from the published ones (42% of the absolute temperature; +162 K with its sign), or 120 K (23%; +40 K) if their carbon can become graphite, against 85 K for guessing their median. Many of the published ones are only upper bounds, and one is disputed. On the old cases, which are no test of the changes, it grew the metal in 19 of the 24 that did (RPBE in 4, and rev-vdW-DF2 in 2 if every adsorbate crowds every other), and wrongly in 3 of the 11 that didn't. It was off by 78 K (16%; +58 K) in 18 lowest reported temperatures of growth, against 47 K for guessing, and by 267 K (50%; +255 K) in 8 of decomposition, or 126 K (24%; +37 K) with graphite, against 86 K. Temperatures outside 50 to 650 °C count as those ends, and without graphite 9 of the 15 precursors didn't decompose below 650 °C. Most of the processes that grew the metal burn the ligands of Ru, Rh or Ir, and none confirms the model's growth from a chloride, or of a silicide or an aluminide. The model also missed our pass mark on published processes for Co, Cu, Ni, Pt, W and four nitrides, with no silicide or aluminide among them. They were listed beforehand, but the model was then changed after runs on closely related cycles, and a few weren't calculated. In rev-vdW-DF2 it grew the metal in 13 of 15 that did (7 if every adsorbate crowds every other, and 4 in RPBE), though two of those were only a Cu precursor's own decomposition. The count stayed at 13 until more of nitrogen's steps were added, which made it 14, but that came after these results had been seen, so the gain is no test. It grew the metal in just 2 of 12 more that had been set aside as poorer tests. It grew a conducting nitride in 2 of 10 that did, and only from 450 °C. Of 28 that gave an oxide, another nitride or nothing, it wrongly grew the conductor in 11 (4 with that crowding), and nothing in 14. With O₂ or O₃ as the only co-reactant, all 12 processes of Co, Cu, Ni and W really gave oxides, but it gave the metal in 7. It was off by a mean 122 K (23% of the absolute temperature; +89 K with its sign) in 11 lowest reported temperatures of growth, most of all on the nitrides, against 79 K for guessing their median. In 11 temperatures of decomposition, many only bounds and none on Cu or Ni, it was off by 264 K (51%; +264 K), or 135 K (26%; +84 K) with graphite, against 66 K. Those figures count as 650 °C the 2 that didn't grow below that, and the 7 that didn't decompose (1 with graphite)."], "members": [{"member": "Ni(CH2CHCH2)2", "note": "Any metal from the precursor by itself grows at this compound face's rates, though it would soon cover the face, so such growth may be false. As the precursor lands, a ligand already lets go of much of its hold on the metal, so its binding includes that, and its first barriers aren't those of the whole molecule. Whether a search finds such a form is partly chance, and can make similar precursors' binding differ by over 2 eV. The precursor's carbon has no sink in the model's main runs, so any that stays shuts the face, and limits the growth by assumption. A lack of deposition by the precursor alone, or a window's upper end, is therefore no sign that it's stable. In the other limit, if its carbon can also become graphite with no barrier, which may be too easy, the precursor alone first goes on depositing at 150 °C in rev-vdW-DF2. Only bare C atoms and chains become graphite, so any other fragments can jam the face, and delay that by over 100 K. Near or below the simulated amounts of Ni*, DFT's layers rebuild the face or react, so their saturation is unsure, and a real face may go on reacting.", "rev-vdW-DF2": 0.0, "r²SCAN+rVV10": 0.0, "optB88-vdW": 0.0, "RPBE": 0.0}, {"member": "Ni(CH2CHCH2)Cp", "note": "Any metal from the precursor by itself grows at this compound face's rates, though it would soon cover the face, so such growth may be false. As the precursor lands, a ligand already lets go of much of its hold on the metal, so its binding includes that, and its first barriers aren't those of the whole molecule. Whether a search finds such a form is partly chance, and can make similar precursors' binding differ by over 2 eV. The precursor's carbon has no sink in the model's main runs, so any that stays shuts the face, and limits the growth by assumption. A lack of deposition by the precursor alone, or a window's upper end, is therefore no sign that it's stable. In the other limit, if its carbon can also become graphite with no barrier, which may be too easy, the precursor alone first goes on depositing at 175 °C in rev-vdW-DF2. Only bare C atoms and chains become graphite, so any other fragments can jam the face, and delay that by over 100 K. Growth counts as self-limited at 500 to 575 °C in r²SCAN+rVV10; 500 °C in optB88-vdW, though it's unlimited at a lower temperature. Only thresholds tell the two apart, so it may still rise in step with the dose. Growth counts as self-limited at 350 °C in optB88-vdW, but may not be saturated, since at up to 100 K less the deposit rises steeply with a longer dose. Near or below the simulated amounts of Ni*, DFT's layers rebuild the face or react, so their saturation is unsure, and a real face may go on reacting.", "rev-vdW-DF2": 0.0, "r²SCAN+rVV10": 0.0, "optB88-vdW": 0.0, "RPBE": 0.0}, {"member": "Ni(CO)4", "note": "Any metal from the precursor by itself grows at this compound face's rates, though it would soon cover the face, so such growth may be false. The precursor's carbon has no sink in the model's main runs, so any that stays shuts the face, and limits the growth by assumption. A lack of deposition by the precursor alone, or a window's upper end, is therefore no sign that it's stable. In the other limit, if its carbon can also become graphite with no barrier, which may be too easy, the precursor alone first goes on depositing at 50 °C in rev-vdW-DF2. Only bare C atoms and chains become graphite, so any other fragments can jam the face, and delay that by over 100 K. At 325 °C in RPBE, where no growth is given, Ni starts to deposit within 200 more cycles, though perhaps not as the pure film. A functional was run so long at one temperature at most, so growth may start late at others too. Near or below the simulated amounts of Ni*, DFT's layers rebuild the face or react, so their saturation is unsure, and a real face may go on reacting.", "rev-vdW-DF2": 0.0, "r²SCAN+rVV10": 0.0, "optB88-vdW": 0.0, "RPBE": 0.0}, {"member": "Ni(EtCp)2", "note": "At 550 to 600 °C in r²SCAN+rVV10 the deposit's ratio of Si to Ni is over an eighth off 1, so some or all of it is another silicide or the metal, though it counts as NiSi. Any metal from the precursor by itself grows at this compound face's rates, though it would soon cover the face, so such growth may be false. The precursor's carbon has no sink in the model's main runs, so any that stays shuts the face, and limits the growth by assumption. A lack of deposition by the precursor alone, or a window's upper end, is therefore no sign that it's stable. In the other limit, if its carbon can also become graphite with no barrier, which may be too easy, the precursor alone first goes on depositing at 400 °C in rev-vdW-DF2. Only bare C atoms and chains become graphite, so any other fragments can jam the face, and delay that by over 100 K. Growth counts as self-limited at 325 to 400 °C in optB88-vdW, though it's unlimited at a lower temperature. Only thresholds tell the two apart, so it may still rise in step with the dose. ", "rev-vdW-DF2": 0.0, "r²SCAN+rVV10": 0.0, "optB88-vdW": 0.0, "RPBE": 0.0}, {"member": "Ni(Me-amd)2", "note": "Any metal from the precursor by itself grows at this compound face's rates, though it would soon cover the face, so such growth may be false. As the precursor lands, a ligand already lets go of much of its hold on the metal, so its binding includes that, and its first barriers aren't those of the whole molecule. Whether a search finds such a form is partly chance, and can make similar precursors' binding differ by over 2 eV. The precursor's carbon has no sink in the model's main runs, so any that stays shuts the face, and limits the growth by assumption. A lack of deposition by the precursor alone, or a window's upper end, is therefore no sign that it's stable. In the other limit, if its carbon can also become graphite with no barrier, which may be too easy, the precursor alone first goes on depositing at 175 °C in rev-vdW-DF2. Only bare C atoms and chains become graphite, so any other fragments can jam the face, and delay that by over 100 K. Near or below the simulated amounts of Ni*, DFT's layers rebuild the face or react, so their saturation is unsure, and a real face may go on reacting.", "rev-vdW-DF2": 0.0, "r²SCAN+rVV10": 0.0, "optB88-vdW": 0.0, "RPBE": 0.0}, {"member": "Ni(PF3)4", "rev-vdW-DF2": 0.0, "r²SCAN+rVV10": 0.0, "optB88-vdW": 0.0, "RPBE": 0.0}, {"member": "Ni(acac)2", "note": "As the precursor lands, a ligand already lets go of much of its hold on the metal, so its binding includes that, and its first barriers aren't those of the whole molecule. Whether a search finds such a form is partly chance, and can make similar precursors' binding differ by over 2 eV. The precursor's carbon has no sink in the model's main runs, so any that stays shuts the face, and limits the growth by assumption. A lack of deposition by the precursor alone, or a window's upper end, is therefore no sign that it's stable. In the other limit, if its carbon can also become graphite with no barrier, which may be too easy, the precursor alone still stops up to 650 °C in rev-vdW-DF2. Other residues, or fragments that don't reach bare C, can still shut the face, so that is no sign of stability either. At 375 to 400 °C in rev-vdW-DF2 the cycles don't settle, but swing, and their mean is given. Such swings need the model's uniform layer, and may not be real. Near or below the simulated amounts of O*, DFT's layers rebuild the face or react, so their saturation is unsure, and a real face may go on reacting.", "rev-vdW-DF2": 0.0, "r²SCAN+rVV10": 0.0, "optB88-vdW": 0.0, "RPBE": 0.0}, {"member": "Ni(dmap)2", "note": "Any metal from the precursor by itself grows at this compound face's rates, though it would soon cover the face, so such growth may be false. As the precursor lands, a ligand already lets go of much of its hold on the metal, so its binding includes that, and its first barriers aren't those of the whole molecule. Whether a search finds such a form is partly chance, and can make similar precursors' binding differ by over 2 eV. The precursor's carbon has no sink in the model's main runs, so any that stays shuts the face, and limits the growth by assumption. A lack of deposition by the precursor alone, or a window's upper end, is therefore no sign that it's stable. In the other limit, if its carbon can also become graphite with no barrier, which may be too easy, the precursor alone first goes on depositing at 200 °C in rev-vdW-DF2. Only bare C atoms and chains become graphite, so any other fragments can jam the face, and delay that by over 100 K. Near or below the simulated amounts of Ni* and O*, DFT's layers rebuild the face or react, so their saturation is unsure, and a real face may go on reacting.", "rev-vdW-DF2": 0.0, "r²SCAN+rVV10": 0.0, "optB88-vdW": 0.0, "RPBE": 0.0}, {"member": "Ni(iPr-amd)2", "note": "Any metal from the precursor by itself grows at this compound face's rates, though it would soon cover the face, so such growth may be false. As the precursor lands, a ligand already lets go of much of its hold on the metal, so its binding includes that, and its first barriers aren't those of the whole molecule. Whether a search finds such a form is partly chance, and can make similar precursors' binding differ by over 2 eV. The precursor's carbon has no sink in the model's main runs, so any that stays shuts the face, and limits the growth by assumption. A lack of deposition by the precursor alone, or a window's upper end, is therefore no sign that it's stable. In the other limit, if its carbon can also become graphite with no barrier, which may be too easy, the precursor alone still stops up to 650 °C in rev-vdW-DF2. Other residues, or fragments that don't reach bare C, can still shut the face, so that is no sign of stability either. At 275 °C in optB88-vdW the cycles don't settle, but swing, and their mean is given. Such swings need the model's uniform layer, and may not be real. Near or below the simulated amounts of Ni*, DFT's layers rebuild the face or react, so their saturation is unsure, and a real face may go on reacting.", "rev-vdW-DF2": 0.0, "r²SCAN+rVV10": 0.0, "optB88-vdW": 0.0, "RPBE": 0.0}, {"member": "Ni(iPr-dad)2", "note": "Any metal from the precursor by itself grows at this compound face's rates, though it would soon cover the face, so such growth may be false. The precursor's carbon has no sink in the model's main runs, so any that stays shuts the face, and limits the growth by assumption. A lack of deposition by the precursor alone, or a window's upper end, is therefore no sign that it's stable. In the other limit, if its carbon can also become graphite with no barrier, which may be too easy, the precursor alone first goes on depositing at 625 °C in rev-vdW-DF2. Only bare C atoms and chains become graphite, so any other fragments can jam the face, and delay that by over 100 K. Only thresholds tell the two apart, so it may still rise in step with the dose. At 225 °C in rev-vdW-DF2, where no growth is given, Ni starts to deposit within 200 more cycles, though perhaps not as the pure film. A functional was run so long at one temperature at most, so growth may start late at others too. Near or below the simulated amounts of Ni*, DFT's layers rebuild the face or react, so their saturation is unsure, and a real face may go on reacting.", "rev-vdW-DF2": 0.0, "r²SCAN+rVV10": 0.0, "optB88-vdW": 0.0, "RPBE": 0.0}, {"member": "Ni(tmeda)Cl2", "note": "Any metal from the precursor by itself grows at this compound face's rates, though it would soon cover the face, so such growth may be false. The precursor's carbon has no sink in the model's main runs, so any that stays shuts the face, and limits the growth by assumption. A lack of deposition by the precursor alone, or a window's upper end, is therefore no sign that it's stable. Only bare C atoms and chains become graphite, so any other fragments can jam the face, and delay that by over 100 K. NiCl2 leaves as fast as its vapour pressure in the model allows at 350 °C in r²SCAN+rVV10. That rate is an upper bound, and the pressure can be several powers of ten off, so any etching, onset or end of growth there is unsure. Each functional takes free Ni(tmeda)Cl2 at its own lowest spin, with 0 unpaired electrons in rev-vdW-DF2, but 2 in r²SCAN+rVV10 and 2 in RPBE. On the face they all began from rev-vdW-DF2's spin, so one that favours another may bind it too weakly, by up to several tenths of an eV. Near or below the simulated amounts of Ni*, DFT's layers rebuild the face or react, so their saturation is unsure, and a real face may go on reacting.", "rev-vdW-DF2": 0.0, "r²SCAN+rVV10": 0.0, "optB88-vdW": 0.0, "RPBE": 0.0}, {"member": "NiCl2", "note": "For this halide the functionals may err downhill. rev-vdW-DF2's enthalpy of NiCl2(g) → Ni(s) + Cl2(g) at 25 °C is 0.29 eV, 63% under CCSD(T)'s 0.78 (which uses the metal's measured sublimation), and optB88-vdW's is near it. So their growth, above all by the precursor alone, may be false or begin too cold. Any metal from the precursor by itself grows at this compound face's rates, though it would soon cover the face, so such growth may be false. In rev-vdW-DF2 NiCl2's dose is over 10,000 times its vapour pressure at 50 to 275 °C, so it would probably just condense there. The model doesn't let it, so any growth there may be false. Near or below the simulated amounts of Ni*, DFT's layers rebuild the face or react, so their saturation is unsure, and a real face may go on reacting.", "rev-vdW-DF2": 0.0, "r²SCAN+rVV10": 0.0, "optB88-vdW": 0.0, "RPBE": 0.0}, {"member": "NiCp(NO)", "note": "Any metal from the precursor by itself grows at this compound face's rates, though it would soon cover the face, so such growth may be false. The precursor's carbon has no sink in the model's main runs, so any that stays shuts the face, and limits the growth by assumption. A lack of deposition by the precursor alone, or a window's upper end, is therefore no sign that it's stable. In the other limit, if its carbon can also become graphite with no barrier, which may be too easy, the precursor alone still stops up to 650 °C in rev-vdW-DF2. Other residues, or fragments that don't reach bare C, can still shut the face, so that is no sign of stability either. Near or below the simulated amounts of O*, DFT's layers rebuild the face or react, so their saturation is unsure, and a real face may go on reacting.", "rev-vdW-DF2": 0.0, "r²SCAN+rVV10": 0.0, "optB88-vdW": 0.0, "RPBE": 0.0}, {"member": "NiCp2", "note": "Any metal from the precursor by itself grows at this compound face's rates, though it would soon cover the face, so such growth may be false. The precursor's carbon has no sink in the model's main runs, so any that stays shuts the face, and limits the growth by assumption. A lack of deposition by the precursor alone, or a window's upper end, is therefore no sign that it's stable. In the other limit, if its carbon can also become graphite with no barrier, which may be too easy, the precursor alone first goes on depositing at 375 °C in rev-vdW-DF2. Only bare C atoms and chains become graphite, so any other fragments can jam the face, and delay that by over 100 K. Growth counts as self-limited at 600 to 650 °C in rev-vdW-DF2; 600 to 650 °C in optB88-vdW, but may not be saturated, since at up to 100 K less the deposit rises steeply with a longer dose. At 100 °C in rev-vdW-DF2; 125 °C in r²SCAN+rVV10, where no growth is given, Ni starts to deposit within 200 more cycles, though perhaps not as the pure film. A functional was run so long at one temperature at most, so growth may start late at others too. Near or below the simulated amounts of Ni*, DFT's layers rebuild the face or react, so their saturation is unsure, and a real face may go on reacting.", "rev-vdW-DF2": 0.0, "r²SCAN+rVV10": 0.0, "optB88-vdW": 0.0, "RPBE": 0.0}], "agreement": {"margin": 25.0, "all methods but RPBE": {"on_each_member's_sign": {"agree": 0, "disagree": 0, "too_close_to_tell": 14}, "on_each_pair's_order": {"agree": 0, "disagree": 0, "too_close_to_tell": 91}}, "all methods": {"on_each_member's_sign": {"agree": 0, "disagree": 0, "too_close_to_tell": 14}, "on_each_pair's_order": {"agree": 0, "disagree": 0, "too_close_to_tell": 91}}, "r²SCAN+rVV10 against rev-vdW-DF2": {"on_each_member's_sign": {"agree": 0, "disagree": 0, "too_close_to_tell": 14}, "on_each_pair's_order": {"agree": 0, "disagree": 0, "too_close_to_tell": 91}, "mean_difference": 0.0, "mean_absolute_difference_as_percent_of_the_mean_size": null, "mean_absolute_difference_in_changes_between_members_as_percent_of_their_mean_size": null}, "optB88-vdW against rev-vdW-DF2": {"on_each_member's_sign": {"agree": 0, "disagree": 0, "too_close_to_tell": 14}, "on_each_pair's_order": {"agree": 0, "disagree": 0, "too_close_to_tell": 91}, "mean_difference": 0.0, "mean_absolute_difference_as_percent_of_the_mean_size": null, "mean_absolute_difference_in_changes_between_members_as_percent_of_their_mean_size": null}, "RPBE against rev-vdW-DF2": {"on_each_member's_sign": {"agree": 0, "disagree": 0, "too_close_to_tell": 14}, "on_each_pair's_order": {"agree": 0, "disagree": 0, "too_close_to_tell": 91}, "mean_difference": 0.0, "mean_absolute_difference_as_percent_of_the_mean_size": null, "mean_absolute_difference_in_changes_between_members_as_percent_of_their_mean_size": null}}}]}